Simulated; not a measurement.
{"formula": "Ca2ZrPt7P3", "space_group": "I-4m2", "property": "plasma frequency and Fermi velocity", "method": {"name": "r²SCAN", "program": "The DFT code and BoltzTraP2 26.3.1", "known_error": "In our tests on 28 metals, its plasma frequencies missed the measured ones by 13% in the median and were mostly too high, most of all in the magnets Fe and FeSn, at 1.7 and 2.6 times the measured."}, "notes": ["BoltzTraP2 interpolated the bands from 106 irreducible k-points. The sums over the Fermi surface are at 300 K, without spin–orbit coupling. The plasma frequency is Drude's, unscreened. All electrons are taken to have one mean free path λ, which isn't calculated. Correlations that make electrons heavier are left out."], "structure": {"cell": {"a": 4.058, "c": 27.242}, "sites": [["Ca", "4e", 0, 0, 0.1681], ["Zr", "2a", 0, 0, 0], ["Pt", "2b", 0, 0, 0.5], ["Pt", "4e", 0, 0, 0.2919], ["Pt", "4f", 0, 0.5, 0.0732], ["Pt", "4f", 0, 0.5, 0.5743], ["P", "2c", 0, 0.5, 0.25], ["P", "4e", 0, 0, 0.3761]], "relaxed_in": "r²SCAN", "starting_structure": "a guess, made by putting other elements into another crystal's structure, and relaxing or resizing it with learned potentials"}, "values": {"plasma_frequency_eV": 2.84, "rms_fermi_velocity_1e5_m_per_s": 3.94, "resistivity_times_mean_free_path_1e-16_ohm_m2": 26.4, "lowest_plasma_frequency_eV": 2.06, "highest_plasma_frequency_eV": 3.16, "resistivity_times_mean_free_path_along_best_axis_1e-16_ohm_m2": 21.6, "resistivity_times_mean_free_path_along_worst_axis_1e-16_ohm_m2": 47.5}, "ground_state": {"method": "r²SCAN", "program": "dft", "energy_above_hull_meV_per_atom": 0, "magnetic_order": "none"}, "notes_on_the_results": {"notes": ["The plasma frequency is 3.16 eV in the ab plane and 2.06 along c, with a root mean square of 2.84. On their own k-mesh, these sums have 0.34 states per eV and atom at the Fermi level.", "The resistivity times λ is 21.6 × 10⁻¹⁶ Ω m² in the ab plane and 47.5 along c, with a harmonic mean of 26.4."]}, "run_times": {"this_property": ["r²SCAN single point with band energies (13 atoms, 200 k-points, bands at 45 k-points): 38 s on 4 vCPUs (AMD EPYC).", "r²SCAN single point with band energies, 2 runs (13 atoms, 200 k-points): 18 s (bands at 106 k-points) and 52 s (bands at 320 k-points) on 16 vCPUs (AMD EPYC).", "BoltzTraP2, band interpolation and Boltzmann transport, 2 runs (13 atoms, 6 bands): 3 s (45 irreducible k-points) and 3 s (106 irreducible k-points) on 4 vCPUs (AMD EPYC).", "Together these used 22 vCPU-minutes."]}}